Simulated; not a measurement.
{"series": "Adsorption of SiH4 on β-Si₃N₄(0001)", "what_changes": "how the surface is ended", "about": "These values are gathered from the members' own records, and the series may have further members that aren't given here. A pair of members is compared in the methods that have both. The methods disagree on it if two put it in opposite orders, each by more than any stated margin, and it's otherwise too close to tell if one is within that margin. Signs are counted likewise. A percentage is null where the mean size is within the margin. Agreement between methods doesn't show that they're right.", "quantities": [{"quantity": "adsorption energy, in eV", "methods_and_checks": ["Plane-wave PAW DFT, with one adsorbate in a periodic slab's cell. A learned potential proposed the poses, r²SCAN+rVV10 relaxed the best, and the other functionals took its lowest structure, which they relaxed again on metals and left as it was elsewhere, so another form may be lower in them. Each value is for the lowest structure found in which the adsorbate stays whole, counted from the clean slab and the free adsorbate, and is negative for binding. A member that reacted in every start, or in effect in its lowest structure, is missing. Reactions weren't searched for and no barrier was calculated, so a member with no remark on a lower product may be only metastable too. Members can also differ in their cell, as each one's coverage shows, and unlike surfaces in their slab's thickness and in how fully they're ended."], "members": [{"member": "bare β-Si₃N₄(0001)", "note": "0.7 per nm²; H bonded to the surface's Si at 1.64 Å; counted from a metastable form of the clean slab; the search also met a lower product of a reaction, at -3.94 eV in r²SCAN+rVV10; its class is unchecked against measurements", "r²SCAN+rVV10": -0.98, "rev-vdW-DF2": -0.9, "RPBE-D3": -0.84, "HSE06-D3": -1.09, "ωB97M-V": -0.97}, {"member": "β-Si₃N₄(0001) with 6.0 Cl and 6.0 NH per nm²", "note": "0.7 per nm²; no bond to the surface; its class is unchecked against measurements", "r²SCAN+rVV10": -0.14, "rev-vdW-DF2": -0.14, "RPBE-D3": -0.16, "HSE06-D3": -0.2, "ωB97M-V": -0.17}, {"member": "β-Si₃N₄(0001) with 6.0 F and 6.0 NH per nm²", "note": "0.7 per nm²; no bond to the surface; its class is unchecked against measurements", "r²SCAN+rVV10": -0.26, "rev-vdW-DF2": -0.23, "RPBE-D3": -0.25, "HSE06-D3": -0.31, "ωB97M-V": -0.29}, {"member": "β-Si₃N₄(0001) with 6.0 Si–H and 6.0 NH per nm²", "note": "0.7 per nm²; no bond to the surface; its class is unchecked against measurements", "r²SCAN+rVV10": -0.22, "rev-vdW-DF2": -0.21, "RPBE-D3": -0.25, "HSE06-D3": -0.31, "ωB97M-V": -0.27}, {"member": "β-Si₃N₄(0001) with 6.0 NH₂ and 6.0 NH per nm²", "note": "0.7 per nm²; no bond to the surface; its class is unchecked against measurements", "r²SCAN+rVV10": -0.23, "rev-vdW-DF2": -0.18, "RPBE-D3": -0.23, "HSE06-D3": -0.29, "ωB97M-V": -0.27}, {"member": "β-Si₃N₄(0001) with 6.0 OH and 6.0 NH per nm²", "note": "0.7 per nm²; no bond to the surface; counted from a metastable form of the clean slab; its class is unchecked against measurements", "r²SCAN+rVV10": -0.28, "rev-vdW-DF2": -0.23, "RPBE-D3": -0.26, "HSE06-D3": -0.33, "ωB97M-V": -0.32}], "agreement": {"margin": 0.05, "all methods": {"on_each_member's_sign": {"agree": 6, "disagree": 0}, "on_each_pair's_order": {"agree": 8, "disagree": 0, "too_close_to_tell": 7}}, "rev-vdW-DF2 against r²SCAN+rVV10": {"on_each_member's_sign": {"agree": 6, "disagree": 0}, "on_each_pair's_order": {"agree": 8, "disagree": 0, "too_close_to_tell": 7}, "mean_difference": 0.0367, "mean_absolute_difference_as_percent_of_the_mean_size": 10.4, "mean_absolute_difference_in_changes_between_members_as_percent_of_their_mean_size": 12.2}, "RPBE-D3 against r²SCAN+rVV10": {"on_each_member's_sign": {"agree": 6, "disagree": 0}, "on_each_pair's_order": {"agree": 9, "disagree": 0, "too_close_to_tell": 6}, "mean_difference": 0.02, "mean_absolute_difference_as_percent_of_the_mean_size": 10.4, "mean_absolute_difference_in_changes_between_members_as_percent_of_their_mean_size": 22.2}, "HSE06-D3 against r²SCAN+rVV10": {"on_each_member's_sign": {"agree": 6, "disagree": 0}, "on_each_pair's_order": {"agree": 9, "disagree": 0, "too_close_to_tell": 6}, "mean_difference": -0.07, "mean_absolute_difference_as_percent_of_the_mean_size": 19.9, "mean_absolute_difference_in_changes_between_members_as_percent_of_their_mean_size": 9.5}, "ωB97M-V against r²SCAN+rVV10": {"on_each_member's_sign": {"agree": 6, "disagree": 0}, "on_each_pair's_order": {"agree": 9, "disagree": 0, "too_close_to_tell": 6}, "mean_difference": -0.03, "mean_absolute_difference_as_percent_of_the_mean_size": 9.5, "mean_absolute_difference_in_changes_between_members_as_percent_of_their_mean_size": 7.7}}}]}